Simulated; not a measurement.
{"material": "One layer of H-WTe₂ on one polar layer of α-In₂Se₃-type Ga₂S₃, in both of its polarities", "series": ["One layer of a semiconductor on one of α-In₂Se₃-type Ga₂S₃: the semiconductor, and with it the polar layer's strain changes", "One layer of H-WTe₂ on one polar layer: the polar layer, and with it that layer's strain changes"], "method": "Plane-wave PAW DFT in VASP, with static nuclei and a dipole correction, for a free-standing stack. It's relaxed in r²SCAN+rVV10 at 480 eV and 12×12 k-points, and again in each of rev-vdW-DF2 and optB86b-vdW, on that method's own lattice. The cell has 1×1 of the semiconductor, on its own lattice, over 1×1 of the polar layer, which is strained to fit it. Their lattices are 0° apart. HSE06-D3(BJ) gives single points on the r²SCAN+rVV10 structures, at 350 eV and 9×9 k-points. Levels are generalised Kohn–Sham ones, on the mesh and the lines of symmetry, or for HSE06 on its mesh and at the main method's edges and valleys. Spin–orbit coupling is left out unless it's named, and starts with spin were tried in r²SCAN+rVV10. Each layer's type of structure is assumed, and it may never have been made in that form. In each polarity, every registry in which the layers share a threefold axis was roughly relaxed in rev-vdW-DF2, with the semiconductor as it is and turned by 60°, and all methods take the lowest. No lower symmetry was tried. Where the gap is small in r²SCAN+rVV10, rev-vdW-DF2, rev-vdW-DF2 with spin–orbit coupling and optB86b-vdW, the levels, the step and any moved electrons are from a single point with a smearing of 0.01 eV, in place of 0.05. Where a gap is closed, or so small that the smearing lets charge cross it, those k-points are too few. So unless a doubt says otherwise, the levels there, and any step and moved electrons, are from single points with 30×30 k-points and a smearing of 0.01 eV. Without spin–orbit coupling, so are the other polarity's step and levels, and the energy between the polarities, which then sets the binding energy of the one with the smaller gap. The structures keep the usual settings. The FFT grids are set by hand, so that compared runs share them, and VASP warns wherever one is under its accurate size.", "definitions": "The binding energy is against the layers alone on the same lattice, per area of one interface, and a spacing is between the facing planes of atoms. The potential's step is the electrostatic potential in the vacuum above less that below, and so is positive where the dipole points up. An electron's vacuum level is that much higher below than above. The polarisation is the dipole per area, which is ε₀ times the step. The moved electrons are those that cross the middle of a gap as the layers are put together. A layer's edge is its highest filled or lowest empty state that lies mostly on its atoms, and is null if under 70% of that state does, if it may be a nearly free state, if the filled and empty bands cross, or if none was among the calculated bands.", "known_errors": ["These junctions weren't checked against measurements. The polar layer's strain moves its band edges, and a real junction would have a moiré in its place.", "These methods' gaps, HSE06's included, are usually under a free layer's quasiparticle gap, so they can close the gap, and move charge across it, where a real junction wouldn't."], "doubts": ["Some of these results are doubtful; see the notes after them."], "layers_from_the_bottom": [{"layer": "α-In₂Se₃-type Ga₂S₃", "structure": "of α-In₂Se₃'s type", "r²SCAN+rVV10": {"own_lattice_constant_A": 3.593, "strain_percent": -1.45, "size_of_its_own_step_V": 1.638}}, {"layer": "H-WTe₂", "structure": "trigonal prismatic (H)", "r²SCAN+rVV10": {"own_lattice_constant_A": 3.541, "strain_percent": 0.0, "size_of_its_own_step_V": 0.0}}], "polarities": {"its dipole towards the semiconductor, which lies on its fourfold side": {"binding_energy_meV_per_A2": {"r²SCAN+rVV10": 18.91}, "spacing_A": {"r²SCAN+rVV10": 3.38, "rev-vdW-DF2": 3.29, "optB86b-vdW": 3.29}, "potential's_step_V": {"r²SCAN+rVV10": 1.615, "rev-vdW-DF2": 1.475, "optB86b-vdW": 1.487, "HSE06-D3(BJ)": 1.681}, "electrons_moved_up_to_the_semiconductor_1e12_per_cm2": {"r²SCAN+rVV10": [-0.28]}, "gap_eV": {"r²SCAN+rVV10": 1.182, "rev-vdW-DF2": 1.142, "rev-vdW-DF2 with spin–orbit coupling": 0.815, "optB86b-vdW": 1.153, "HSE06": 1.478}, "valence_and_conduction_edges_against_the_vacuum_above_eV": {"r²SCAN+rVV10": [-4.892, -3.71], "rev-vdW-DF2": [-4.924, -3.781], "rev-vdW-DF2 with spin–orbit coupling": [-4.654, -3.839], "optB86b-vdW": [-4.873, -3.72], "HSE06": [-5.007, -3.528]}, "their_places": {"r²SCAN+rVV10": ["K, with 0% and 100% on the layers from the bottom", "K, with 0% and 100% on the layers from the bottom"], "rev-vdW-DF2 with spin–orbit coupling": ["K, with 0% and 100% on the layers from the bottom", "K, with 0% and 100% on the layers from the bottom"], "HSE06": ["K, with 0% and 100% on the layers from the bottom", "K, with 0% and 100% on the layers from the bottom"]}, "alignment": {"r²SCAN+rVV10": "straddling, with the valence edge on the semiconductor and the conduction edge on the semiconductor", "rev-vdW-DF2": "straddling, with the valence edge on the semiconductor and the conduction edge on the semiconductor", "rev-vdW-DF2 with spin–orbit coupling": "straddling, with the valence edge on the semiconductor and the conduction edge on the semiconductor", "optB86b-vdW": "straddling, with the valence edge on the semiconductor and the conduction edge on the semiconductor", "HSE06": "straddling, with the valence edge on the semiconductor and the conduction edge on the semiconductor"}, "semiconductor's_valence_and_conduction_edges_over_the_polar_layer's_eV": {"r²SCAN+rVV10": [0.549, -0.342], "rev-vdW-DF2": [0.393, -0.085], "rev-vdW-DF2 with spin–orbit coupling": [null, -0.151], "optB86b-vdW": [0.4, -0.091], "HSE06": [0.718, -0.446]}, "semiconductor's_edges_against_the_vacuum_below_the_polar_layer_eV": {"r²SCAN+rVV10": [-6.507, -5.325], "rev-vdW-DF2": [-6.398, -5.256], "rev-vdW-DF2 with spin–orbit coupling": [-6.138, -5.323], "optB86b-vdW": [-6.361, -5.207], "HSE06": [-6.688, -5.209]}}, "its dipole away from the semiconductor, which lies on its sixfold side": {"binding_energy_meV_per_A2": {"r²SCAN+rVV10": 20.25}, "spacing_A": {"r²SCAN+rVV10": 3.31, "rev-vdW-DF2": 3.2, "optB86b-vdW": 3.2}, "potential's_step_V": {"r²SCAN+rVV10": -1.46, "rev-vdW-DF2": -1.177, "optB86b-vdW": -1.196, "HSE06-D3(BJ)": -1.607}, "electrons_moved_up_to_the_semiconductor_1e12_per_cm2": {"r²SCAN+rVV10": [-5.86]}, "gap_eV": {"r²SCAN+rVV10": 0.157, "rev-vdW-DF2 with spin–orbit coupling": -0.038, "HSE06": 0.417}, "valence_and_conduction_edges_against_the_vacuum_above_eV": {"r²SCAN+rVV10": [-4.9, -4.743], "rev-vdW-DF2 with spin–orbit coupling": [-4.676, -4.713], "HSE06": [-5.011, -4.594]}, "their_places": {"r²SCAN+rVV10": ["K, with 1% and 99% on the layers from the bottom", "M, with 96% and 4% on the layers from the bottom"], "rev-vdW-DF2 with spin–orbit coupling": ["K, with 5% and 95% on the layers from the bottom", "0.96 of the way from Γ to M, with 93% and 7% on the layers from the bottom"], "HSE06": ["K, with 1% and 99% on the layers from the bottom", "M, with 97% and 3% on the layers from the bottom"]}, "alignment": {"r²SCAN+rVV10": "staggered, with the valence edge on the semiconductor and the conduction edge on the polar layer", "rev-vdW-DF2": "broken, or nearly so, with the valence edge on the semiconductor and the conduction edge on the polar layer", "rev-vdW-DF2 with spin–orbit coupling": "broken, or nearly so, with the valence edge on the semiconductor and the conduction edge on the polar layer", "optB86b-vdW": "broken, or nearly so, with the valence edge on the semiconductor and the conduction edge on the polar layer", "HSE06": "staggered, with the valence edge on the semiconductor and the conduction edge on the polar layer"}, "semiconductor's_valence_and_conduction_edges_over_the_polar_layer's_eV": {"r²SCAN+rVV10": [2.01, 1.034], "rev-vdW-DF2": [1.609, 1.028], "rev-vdW-DF2 with spin–orbit coupling": [null, 0.883], "optB86b-vdW": [1.634, 1.044], "HSE06": [2.316, 1.067]}, "semiconductor's_edges_against_the_vacuum_below_the_polar_layer_eV": {"r²SCAN+rVV10": [-3.44, -2.249], "rev-vdW-DF2": [-3.759, -2.604], "rev-vdW-DF2 with spin–orbit coupling": [-3.604, -2.759], "optB86b-vdW": [-3.69, -2.524], "HSE06": [-3.404, -1.92]}}}, "changes_as_the_dipole_turns_towards_the_semiconductor": {"energy_meV_per_A2": {"r²SCAN+rVV10": 1.34, "rev-vdW-DF2": 1.97, "optB86b-vdW": 1.8, "HSE06-D3(BJ)": 1.99}, "methods_agree_on_the_lower_polarity": "yes", "potential's_step_V": {"r²SCAN+rVV10": 3.075, "rev-vdW-DF2": 2.652, "optB86b-vdW": 2.684, "HSE06-D3(BJ)": 3.289}, "mean_electrostatic_potential_at_the_semiconductor's_atoms_over_the_polar_layer's_V": {"r²SCAN+rVV10": 1.448, "rev-vdW-DF2": 1.197, "rev-vdW-DF2 with spin–orbit coupling": 1.11, "optB86b-vdW": 1.216, "HSE06": 1.584}, "semiconductor's_valence_edge_over_the_polar_layer's_eV": {"r²SCAN+rVV10": -1.461, "rev-vdW-DF2": -1.216, "optB86b-vdW": -1.235, "HSE06": -1.599, "methods_agree_on_the_sign": "yes"}, "semiconductor's_conduction_edge_over_the_polar_layer's_eV": {"r²SCAN+rVV10": -1.376, "rev-vdW-DF2": -1.113, "rev-vdW-DF2 with spin–orbit coupling": -1.034, "optB86b-vdW": -1.135, "HSE06": -1.513, "methods_agree_on_the_sign": "yes"}}, "r²SCAN+rVV10_structure_with_the_dipole_towards_the_semiconductor": {"cell_A": [[3.0664, -1.7704, 0.0], [3.0664, 1.7704, 0.0], [0.0, 0.0, 27.0]], "fractional_positions": {"S": "0.3333 0.3333 0.2612; 0.6667 0.6667 0.3613; 0.3333 0.3333 0.4819", "Ga": "0.0000 0.0000 0.3038; 0.6667 0.6667 0.4423", "Te": "0.0000 0.0000 0.6071; 0.0000 0.0000 0.7405", "W": "0.3333 0.3333 0.6738"}}, "notes_on_the_results": {"doubts": ["In rev-vdW-DF2, rev-vdW-DF2 with spin–orbit coupling and optB86b-vdW the gap with the dipole away from the semiconductor is under 0.15 eV, or closed (bands that overlap can show as a negative gap, or as a small positive one). So small a gap is rough, since the k-mesh and the smearing can move it by a few hundredths of an eV or more."]}, "run_times": ["r²SCAN+rVV10 relaxation in VASP, 7 runs (3 to 8 atoms): 51 to 926 s each on 8 vCPUs (AMD EPYC, Intel Xeon).", "rev-vdW-DF2 relaxation in VASP, 17 runs (3 to 8 atoms): 80 to 439 s each on 8 vCPUs (AMD EPYC, Intel Xeon).", "r²SCAN+rVV10 single point and bands in VASP, 3 runs (8 atoms): 195 to 297 s each on 16 vCPUs (AMD EPYC).", "r²SCAN+rVV10 single points in VASP (3 atoms): 191 s on 8 vCPUs (AMD EPYC).", "rev-vdW-DF2 single point and bands in VASP, 3 runs (8 atoms): 125 to 263 s each on 16 vCPUs (AMD EPYC).", "rev-vdW-DF2 single point and bands with spin–orbit coupling in VASP, 4 runs (8 atoms): 313 to 2,175 s each on 32 vCPUs (AMD EPYC, Intel Xeon).", "rev-vdW-DF2 single points in VASP (3 atoms): 96 s on 8 vCPUs (Intel Xeon).", "optB86b-vdW relaxation in VASP, 5 runs (3 to 8 atoms): 100 to 247 s each on 8 vCPUs (AMD EPYC, Intel Xeon).", "optB86b-vdW single point and bands in VASP, 3 runs (8 atoms): 101 to 212 s each on 16 vCPUs (AMD EPYC).", "optB86b-vdW single points in VASP (3 atoms): 75 s on 8 vCPUs (AMD EPYC).", "r²SCAN+rVV10 single points with spin in VASP, 2 runs (8 atoms): 580 to 825 s each on 8 vCPUs (AMD EPYC).", "r²SCAN+rVV10 single points of the layers, together and alone, in VASP, 2 runs (8 atoms): 468 to 643 s each on 8 vCPUs (AMD EPYC, Intel Xeon).", "HSE06-D3(BJ) single point in VASP, 2 runs (8 atoms): 935 to 1,507 s each on 32 vCPUs (AMD EPYC)."]}